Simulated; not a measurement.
{"formula": "ScPd2Ge3", "space_group": "I4/mmm", "property": "plasma frequency and Fermi velocity", "method": {"name": "r²SCAN", "program": "The DFT code and BoltzTraP2 26.3.1", "known_error": "In our tests on 28 metals, its plasma frequencies missed the measured ones by 13% in the median and were mostly too high, most of all in the magnets Fe and FeSn, at 1.7 and 2.6 times the measured."}, "notes": ["BoltzTraP2 interpolated the bands from 1872 irreducible k-points. The sums over the Fermi surface are at 300 K, without spin–orbit coupling. The plasma frequency is Drude's, unscreened. All electrons are taken to have one mean free path λ, which isn't calculated. Correlations that make electrons heavier are left out."], "values": {"plasma_frequency_eV": 3.62, "rms_fermi_velocity_1e5_m_per_s": 4.51, "resistivity_times_mean_free_path_1e-16_ohm_m2": 19.0, "lowest_plasma_frequency_eV": 1.62, "highest_plasma_frequency_eV": 4.28, "resistivity_times_mean_free_path_along_best_axis_1e-16_ohm_m2": 13.6, "resistivity_times_mean_free_path_along_worst_axis_1e-16_ohm_m2": 87.7}, "structure": {"cell": {"a": 4.027, "c": 26.193}, "sites": [["Sc", "4e", 0, 0, 0.155], ["Pd", "4d", 0, 0.5, 0.25], ["Pd", "4e", 0, 0, 0.399], ["Ge", "4e", 0, 0, 0.3081], ["Ge", "8g", 0, 0.5, 0.0474]], "relaxed_in": "r²SCAN", "starting_structure": "a guess, made by putting other elements into a structure that a learned potential had relaxed, and scaling its cell"}, "ground_state": {"method": "r²SCAN", "program": "dft", "energy_above_hull_meV_per_atom": 128, "magnetic_order": "none"}, "notes_on_the_results": {"notes": ["The plasma frequency is 4.28 eV in the ab plane and 1.62 along c, with a root mean square of 3.62. On their own k-mesh, these sums have 0.44 states per eV and atom at the Fermi level.", "The resistivity times λ is 13.6 × 10⁻¹⁶ Ω m² in the ab plane and 87.7 along c, with a harmonic mean of 19.0."]}, "run_times": {"this_property": ["r²SCAN single point with band energies (12 atoms, 200 k-points, bands at 51 k-points): 18 s on 4 vCPUs (AMD EPYC).", "r²SCAN single point with band energies, 9 runs (12 atoms, 200 k-points): from 10 s (bands at 106 k-points) to 37 s (bands at 936 k-points) on 16 vCPUs, summing to 3.6 min.", "BoltzTraP2, band interpolation and Boltzmann transport, 5 runs (12 atoms, 7 bands): from 4 s (51 irreducible k-points) to 25 s (1,872 irreducible k-points) on 4 vCPUs (Intel Xeon), summing to 47 s.", "Together these used 62 vCPU-minutes."]}}